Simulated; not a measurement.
{"formula": "GdRuO4", "space_group": "P-1", "property": "orbital make-up of the electronic states", "method": {"name": "r²SCAN, with Löwdin's projections of the states", "program": "our DFT code", "known_error": "In our tests on 61 crystals, our DFT code and VASP agreed within 0.05 eV on a centre and 1 point on a share nine times in ten, but another choice of orbitals often changes a share by 10 to 60% of itself, and typically moves a centre by 0.1 eV, or by 0.3 for an early metal's d and 0.7 for a metal's p."}, "notes": ["Our DFT code projects the states on free atoms' orbitals, made orthogonal by Löwdin's method, and our own script averages over energy, so counts and shares are approximate.", "A shell's centre is the mean energy of the middle 80% of its filled states, over all its element's atoms, and its marks are the means around their 10% and 90% points. Its count includes its share of the bonds, so a formally empty shell has one too.", "What a shell has below the lowest energy that is counted, as in the 2s bands of N, O and F, is left out, so its count can be short.", "r²SCAN puts Gd's filled 4f states about 3 eV too high, and its empty ones too low.", "Energies are from the valence-band top, and states are counted down to −12 eV. A shell may have gaps between its marks, so its centre is a mean and needn't be a level. Weight in a distant band can pull a mark far out, and the centre too.", "The shares of the highest filled and the lowest empty state are means over any states that are degenerate with them. Those within 0.3 eV can differ, since a flatter band nearby can outweigh that state.", "The rest of the states lies in shells that aren't named, such as most elements' outer s, or in no orbital, as between the atoms. Most metals' empty p shells aren't projected on, so their neighbours' counts and shares take in part of that weight.", "The d shell of Gd is wide enough to take in part of the neighbours' states, so its weight in the filled states can be too high.", "These states are calculated without spin–orbit coupling, which would split Gd 4f.", "The remaining notes are on the crystal's structure and ground state.", "r²SCAN can choose the wrong magnetic order, or give one to a crystal that really has none."], "caution": "The crystal's structure or ground state is in some doubt; see the notes after the results.", "values": {"filled_shells": {"Gd 5d": {"electrons_per_atom": 1.1, "centre_eV": -3.46, "lower_mark_eV": -5.9, "upper_mark_eV": -1.3}, "Gd 4f": {"electrons_per_atom": 7.1, "centre_eV": -2.87, "lower_mark_eV": -3.3, "upper_mark_eV": -2.2}, "Ru 4d": {"electrons_per_atom": 5.6, "centre_eV": -4.28, "lower_mark_eV": -6.6, "upper_mark_eV": -0.5}, "O 2p": {"electrons_per_atom": 4.8, "centre_eV": -3.13, "lower_mark_eV": -6.0, "upper_mark_eV": -1.0}}, "shares_within_0.3_eV_of_the_valence_band_top_percent": {"O 2p": 59, "Ru 4d": 36, "Gd 5d": 2, "Gd 4f": 1, "the rest": 3}, "shares_within_0.3_eV_of_the_conduction_band_bottom_percent": {"Ru 4d": 64, "O 2p": 29, "Gd 5d": 2, "Gd 4f": 1, "the rest": 5}, "shares_of_the_highest_filled_state_percent": {"O 2p": 63, "Ru 4d": 32, "Gd 5d": 1, "Gd 4f": 1, "the rest": 2}, "shares_of_the_lowest_empty_state_percent": {"Ru 4d": 67, "O 2p": 23, "Gd 5d": 3, "the rest": 7}, "other_spins_edge_below_the_valence_band_top_eV": 0.08, "other_spins_edge_above_the_conduction_band_bottom_eV": 0.02, "top_and_bottom_have_opposite_spins": true}, "structure": {"cell": {"a": 5.373, "b": 7.443, "c": 7.484, "alpha": 79.84, "beta": 87.46, "gamma": 89.53}, "sites": [["Gd", "2i", 0.2023, 0.4013, 0.3244], ["Gd", "2i", 0.2665, 0.8955, 0.3616], ["Ru", "2i", 0.2398, 0.2979, 0.834], ["Ru", "2i", 0.2814, 0.8019, 0.836], ["O", "2i", 0.0233, 0.8758, 0.67], ["O", "2i", 0.0424, 0.3268, 0.6136], ["O", "2i", 0.0871, 0.799, 0.0556], ["O", "2i", 0.1577, 0.5535, 0.8343], ["O", "2i", 0.3694, 0.0532, 0.8273], ["O", "2i", 0.3998, 0.2929, 0.0608], ["O", "2i", 0.4733, 0.629, 0.3094], ["O", "2i", 0.4989, 0.1772, 0.3889]], "relaxed_in": "r²SCAN", "starting_structure": "a guess, made by putting other elements into another crystal's structure, and relaxing or resizing it with learned potentials"}, "ground_state": {"method": "r²SCAN", "program": "our DFT code", "energy_above_hull_meV_per_atom": 0, "magnetic_order": "ferrimagnetic", "kind_of_order_is_decided_in_this_method": false}, "notes_on_the_results": {"notes": ["The remaining notes are on the crystal's structure and ground state.", "The crystal's relaxation began in space group P2_1/c with 24 atoms in the primitive cell, and didn't keep that symmetry.", "The magnetic order is undecided, since the lowest states are too close to rank with confidence.", "The magnetic order is in doubt, since the runs that ranked the orders may have filled the orbitals differently.", "Without a U, the gap in r²SCAN of a compound with moments on an open d shell can be several times too narrow.", "The ground state leaves out spin–orbit coupling, which is strong on Ru, and can change or remove the moments, and with them the order and any gap."]}, "run_times": {"this_property": ["Our DFT code, r²SCAN single point with density of states (24 atoms, 96 k-points, 704-point k-mesh for the density of states, spin-polarised): 9.9 min on 16 vCPUs (AMD EPYC)."]}}